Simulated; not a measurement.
{"material": "I4/mcm Nb₅Si₃(110) on P2₁2₁2₁ BaGeO₃(001)", "family": "metals on semiconductors and insulators", "design": {"substrate": "BaGeO3", "film": "Nb5Si3", "fit": 1}, "method": "One abrupt interface between two stoichiometric slabs in vacuum, at 0 K, with the film strained to the substrate. Indices are on the axes of each space group's standard setting. Each crystal was relaxed beforehand in r²SCAN+rVV10 in VASP. The learned potential PET-MAD ranked its faces and endings, and with D3 chose the arrangement, and but for magnetic metals and some other magnets set the film's thinning and inner displacements and each slab's far face, which DFT holds as they are. r²SCAN+rVV10 in our DFT code (PAW, 480 eV, dipole correction) relaxed up to 6 Å on each side of the interface, and the same atoms of each slab alone, for up to three pairs of endings. The values are those of the pair with the highest work of separation less the cost of its two cuts, which is the potential's less what the bare slabs gain in DFT. Band edges are those of the unstrained bulk crystals in HSE06, plus any spin–orbit shift from r²SCAN in VASP, lined up by the atoms' potentials in each slab's middle, and followed to the interface along any field there.", "check_against_measurements": {"summary": "The barriers were compared with published measurements on 249 pairs, whatever face was measured and with a pair's two barriers related by its measured gap, and were 0.45 eV off for electrons and 0.53 for holes (root mean square), with the largest misses on wide gaps. Their differences between two substrates under one metal beat predicting none, though for electrons only narrowly without the gaps of over 5 eV, but those between two metals on one substrate didn't: they were 0.44 eV off against 0.38, though 70% of those measured at 0.2 eV or more had the right sign. The works were compared with those of 62 pairs, mostly from liquid drops on ceramics or glass and then raised by 28% (the median by which the solid metals' calculated surface energies exceed their liquids' measured surface tensions), and were 0.76 J/m² too high on average, most of all on nitrides, SiC and diamond, and their differences were worse than predicting none (1.04 against 0.54 J/m²). The dipole is unchecked. Where two metals' barriers were calculated to differ by 0.65 eV or more, the measured difference was typically a third of that, so a ranking of metals is the calculation's, and may not hold in real contacts. The 25 electron barriers that were calculated at 0.6 eV or less, with 1.5 eV or more for holes, were 0.5 eV too low on average. About a fifth of the library was added after this comparison: most of its magnets, ordered alloys and semimetals, every crystal of over 24 atoms, and those with Pr, Nd or a noble gas. Eleven electron barriers with those metals, seven of them Cr's, were then 0.77 eV off, or 0.43 without Cr on BN, which was 2.2 eV too low. Three more were stopped unfinished.", "properties": {"electron barrier": {"bar": "missed, with an error in a change of substrate of 0.63 eV, against a bar of 0.40 and 1.31 for predicting no change", "least_change_taken_as_resolved": "0.65 eV"}, "hole barrier": {"bar": "missed, with an error in a change of substrate of 0.80 eV, against a bar of 0.40 and 1.71 for predicting no change", "least_change_taken_as_resolved": "0.8 eV"}}, "failed": {"a barrier's change between two metals on one substrate": "an error of 0.44 eV, against a bar of 0.40 and 0.38 for predicting no change", "work of separation": "an error in a change of 1.04 J/m², against a bar of 0.45 and 0.54 for predicting no change"}}, "known_limit": "Against measurements of liquid metals on crystals with a gap, this method's works of separation did worse than predicting no change. They are those of ideal, clean faces, and can be many times the measured ones, above all on diamond, SiC and nitrides.", "warnings": ["Nothing tests how far the two crystals would react in time, or whether this interface could be grown. Other faces, endings or oxygen contents can give very different values."], "caution": "Some of these results are doubtful; see the notes after them.", "substrate": {"formula": "BaGeO3", "space_group": "P2_12_12_1", "lattice_lengths_A": [4.594, 5.7, 12.793], "face": "(001)", "cells_in_the_ending": 1, "outer_planes_before_relaxing": "O, Ba at 0.5 Å, GeO at 1.2 Å, O at 1.6 Å", "on_the_relaxed_bare_face": "each element's outermost atom lies at a depth of 0.0 Å for O, 0.4 Å for Ba and 1.1 Å for Ge", "hse06_gap_eV": 5.51, "r2scan_rvv10_gap_without_spin_orbit_coupling_eV": 4.32, "spin_orbit_coupling_included": true, "bare_ionisation_energy_eV": 6.62, "bare_electron_affinity_eV": 1.11}, "film": {"formula": "Nb5Si3", "space_group": "I4/mcm", "lattice_lengths_A": [10.031, 10.031, 5.051], "face": "(110)", "cells_in_the_ending": 1, "outer_planes_before_relaxing": "Nb₂, Nb₂Si at 1.0 Å, Si₂ at 2.1 Å", "on_the_relaxed_bare_face": "each element's outermost atom lies at a depth of 0.0 Å for Nb and 0.6 Å for Si", "note": "The lattice lengths are the unstrained crystal's, and the bare levels the strained film's.", "bare_work_function_eV": 4.07}, "fit": "3 cells of Nb₅Si₃(110) on 4 of BaGeO₃(001), with [1-1-1] along [110], in 104.7 Å² and 216 atoms; the film is strained by +1.7% and −4.2% in the plane and +0.9% along its normal", "values": {"electron_barrier_eV": 0.23, "hole_barrier_eV": 5.27, "work_of_separation_J_per_m2": 1.21, "shortest_distance_across_A": 2.13, "interface_dipole_eV": 2.72}, "standard_errors": {"electron_barrier_eV": 0.2, "hole_barrier_eV": 0.2, "interface_dipole_eV": 0.2}, "definitions": {"electron_barrier_eV": "The substrate's conduction edge less the Fermi level.", "hole_barrier_eV": "The Fermi level less the substrate's valence edge.", "work_of_separation_J_per_m2": "The energy to part the interface into two relaxed slabs, with the film still strained.", "shortest_distance_across_A": "The shortest distance between an atom of the substrate and one of the film.", "interface_dipole_eV": "How far joining raises the film's levels against the substrate's, from where a common vacuum level puts them.", "standard_errors": "Rough allowances for tied endings, a field in a slab, charge in r²SCAN's bands or a semimetal's gap on the k-mesh. They aren't statistical, and leave out the method's own error."}, "search": ["the learned potential PET-MAD, with D3's dispersion, relaxed 30 placings of 3 pairs of endings, and has a work of separation of 1.41 J/m² for this one", "BaGeO₃ ends, before relaxing and in one cell of its face, in O, Ba at 0.5 Å, GeO at 1.2 Å, O at 1.6 Å", "Nb₅Si₃ ends, before relaxing and in one cell of its face, in Nb₂, Nb₂Si at 1.0 Å, Si₂ at 2.1 Å"], "other_endings": ["in the same DFT with Nb₅Si₃ ending in Nb₂Si₂, Nb₂ at 1.5 Å, Nb₂Si at 2.5 Å, which ranks 0.23 J/m² behind: electron barrier 0.53 eV, hole barrier 4.97 eV, dipole +2.75 eV and work of separation 0.97 J/m², with a bare work function of 4.40 eV for Nb₅Si₃ and Nb–O nearest across (its joined cell's furthest atom, of O, moved 1.63 Å; less sure, for a rearranged joined cell)", "in the same DFT with Nb₅Si₃ ending in Si₂, Nb₂Si at 1.1 Å, Nb₂ at 2.1 Å, which ranks 0.50 J/m² behind: electron barrier 1.00 eV, hole barrier 4.50 eV, dipole +2.73 eV and work of separation 0.78 J/m², with a bare work function of 4.85 eV for Nb₅Si₃ and Si–O nearest across (its joined cell's furthest atom, of O, moved 1.03 Å)"], "bonding": "shortest distance across 2.13 Å (Nb–O, the film's atom first); contacts within 1.17 times their covalent radii and 0.7 Å of both atoms' shortest: Nb–O 5.7 per nm² at 2.13–2.37 Å, Nb–Ba 3.8 per nm² at 3.53–3.84 Å, Si–Ba 1.9 per nm² at 3.68–3.74 Å", "structure": {"cell_A": [[4.594, 5.7, 0.0], [-9.187, 11.4, 0.0], [0.0, 0.0, 46.08]], "symbols": "O Ba O Ge O O Ge O Ba O O Ba O Ge O O Ge O Ba O O Ba O Ge O O Ge O Ba O O Ba O Ge O O Ge O Ba O O Ba O Ge O O Ge O Ba O O Ba O Ge O O Ge O Ba O O Ba O Ge O O Ge O Ba O O Ba O Ge O O Ge O Ba O O Ba O Ge O O Ge O Ba O O Ba O Ge O O Ge O Ba O O Ba O Ge O O Ge O Ba O O Ba O Ge O O Ge O Ba O Nb Nb Si Si Nb Nb Si Nb Nb Si Si Nb Nb Si Nb Nb Nb Nb Si Si Nb Nb Si Nb Nb Si Si Nb Nb Si Nb Nb Nb Nb Si Si Nb Nb Si Nb Nb Si Si Nb Nb Si Nb Nb Nb Nb Si Si Nb Nb Si Nb Nb Si Si Nb Nb Si Nb Nb Nb Nb Si Si Nb Nb Si Nb Nb Si Si Nb Nb Si Nb Nb Nb Nb Si Si Nb Nb Si Nb Nb Si Si Nb Nb Si Nb Nb", "substrate_atoms": 120, "positions_from_the_learned_potential_A": [[-3.52, 10.94, 7.08], [-1.29, 6.71, 7.49], [-3.52, 8.0, 8.02], [-3.81, 9.69, 8.2], [-1.01, 9.71, 8.54], [-3.31, 10.13, 9.9], [-1.53, 10.26, 10.17], [-1.24, 6.27, 10.25], [-3.6, 7.5, 10.97], [-1.19, 9.2, 11.47], [-3.42, 6.34, 13.35], [-1.04, 10.37, 13.82], [-3.4, 9.15, 14.48], [-3.11, 7.45, 14.63], [-1.32, 7.35, 14.94], [-3.62, 6.9, 16.27], [-0.81, 6.8, 16.59], [-1.1, 10.8, 16.73], [-3.34, 9.58, 17.39], [-1.13, 7.91, 17.87], [-3.52, 10.67, 19.82], [-1.31, 6.74, 20.07], [-3.64, 7.91, 20.96], [-3.89, 9.61, 21.13], [-0.88, 9.38, 21.51], [-3.3, 10.08, 22.76], [-1.53, 10.11, 23.03], [-1.12, 5.78, 24.28], [-3.54, 7.1, 23.65], [-1.38, 8.94, 24.32], [-8.11, 10.94, 7.08], [-1.29, 12.41, 7.49], [-3.52, 13.7, 8.02], [-3.81, 15.39, 8.2], [-5.61, 9.71, 8.54], [-7.91, 10.13, 9.9], [-6.13, 10.26, 10.17], [-1.24, 11.97, 10.25], [-3.6, 13.2, 10.97], [-5.78, 9.2, 11.47], [-3.42, 12.04, 13.35], [-5.63, 10.37, 13.82], [-3.4, 14.85, 14.48], [-3.11, 13.15, 14.63], [-5.92, 7.35, 14.94], [-3.62, 12.6, 16.27], [-5.4, 6.8, 16.59], [-5.69, 10.8, 16.73], [-3.34, 15.28, 17.39], [-5.72, 7.91, 17.87], [-8.03, 10.58, 19.9], [-1.27, 12.24, 20.11], [-3.36, 13.45, 21.01], [-3.68, 15.13, 21.15], [-5.59, 10.03, 21.58], [-7.84, 9.98, 22.82], [-6.11, 10.06, 23.31], [-1.21, 11.79, 22.99], [-3.5, 12.9, 24.05], [-5.61, 8.69, 24.25], [1.08, 5.24, 7.08], [-5.88, 12.41, 7.49], [1.07, 2.3, 8.02], [0.78, 3.98, 8.2], [-5.61, 15.41, 8.54], [1.28, 4.43, 9.9], [3.06, 4.56, 10.17], [-5.83, 11.97, 10.25], [1.0, 1.8, 10.97], [-5.78, 14.9, 11.47], [-8.02, 12.04, 13.35], [3.55, 4.67, 13.82], [1.2, 3.45, 14.48], [-7.7, 13.15, 14.63], [-5.92, 13.05, 14.94], [-8.21, 12.6, 16.27], [-5.4, 12.5, 16.59], [3.49, 5.1, 16.73], [1.26, 3.88, 17.39], [-5.72, 13.61, 17.87], [1.03, 5.02, 19.99], [-5.86, 12.43, 20.13], [0.94, 2.2, 20.95], [0.72, 3.88, 21.24], [-5.48, 15.03, 21.48], [1.45, 4.22, 22.89], [3.24, 4.49, 22.98], [-6.04, 11.56, 24.21], [0.89, 1.6, 23.74], [-5.36, 15.18, 24.44], [-3.52, 5.24, 7.08], [3.3, 6.71, 7.49], [1.07, 8.0, 8.02], [0.78, 9.69, 8.2], [-1.01, 4.01, 8.54], [-3.31, 4.43, 9.9], [-1.53, 4.56, 10.17], [3.35, 6.27, 10.25], [1.0, 7.5, 10.97], [-1.19, 3.5, 11.47], [1.17, 6.34, 13.35], [-1.04, 4.67, 13.82], [1.2, 9.15, 14.48], [1.49, 7.45, 14.63], [-1.32, 1.65, 14.94], [0.98, 6.9, 16.27], [-0.81, 1.1, 16.59], [-1.1, 5.1, 16.73], [1.26, 9.58, 17.39], [-1.13, 2.21, 17.87], [-3.44, 5.08, 19.95], [3.42, 6.46, 20.0], [1.32, 7.96, 20.8], [0.91, 9.6, 21.16], [-0.94, 4.29, 21.84], [-3.29, 4.38, 22.9], [-1.58, 4.26, 23.54], [3.42, 6.17, 22.66], [0.98, 7.06, 23.24], [-1.54, 2.7, 24.34], [-0.11, 3.65, 38.95], [-2.36, 4.65, 38.96], [-2.77, 7.26, 38.99], [0.3, 8.65, 38.99], [-0.42, 6.53, 37.7], [2.55, 7.48, 37.7], [-1.24, 4.16, 36.68], [0.65, 9.46, 36.48], [-3.12, 6.45, 36.48], [1.06, 7.0, 35.54], [3.36, 6.05, 35.56], [-0.8, 5.54, 34.48], [-1.67, 2.77, 34.48], [-3.53, 5.1, 34.3], [0.24, 8.42, 33.41], [-2.71, 7.49, 33.41], [-2.39, 4.61, 31.94], [-0.07, 3.7, 31.94], [-0.43, 6.33, 31.94], [2.56, 7.67, 31.94], [-2.71, 7.49, 30.49], [0.24, 8.41, 30.49], [-3.52, 5.09, 29.63], [-1.66, 2.78, 29.38], [-0.81, 5.52, 29.38], [3.36, 6.05, 28.37], [1.06, 6.99, 28.36], [-3.17, 6.51, 27.47], [0.66, 9.41, 27.46], [-1.23, 4.15, 27.1], [2.62, 7.48, 26.3], [-0.53, 6.5, 26.31], [-0.11, 11.25, 38.95], [-2.36, 12.25, 38.96], [-7.37, 9.16, 38.99], [-4.3, 10.55, 38.99], [-5.02, 8.43, 37.7], [-2.05, 9.38, 37.7], [-1.24, 11.76, 36.68], [-3.94, 11.36, 36.48], [-3.12, 14.05, 36.48], [-3.53, 8.9, 35.54], [-1.24, 7.95, 35.56], [-5.39, 7.44, 34.48], [-1.67, 10.37, 34.48], [-3.53, 12.7, 34.3], [-4.35, 10.32, 33.41], [-7.3, 9.39, 33.41], [-2.39, 12.21, 31.94], [-0.07, 11.3, 31.94], [-5.03, 8.23, 31.94], [-2.03, 9.57, 31.94], [-7.31, 9.39, 30.51], [-4.33, 10.32, 30.51], [-3.53, 12.7, 29.65], [-1.63, 10.39, 29.33], [-5.42, 7.42, 29.35], [-1.23, 7.94, 28.39], [-3.53, 8.91, 28.41], [-3.12, 14.11, 27.51], [-3.91, 11.31, 27.47], [-1.25, 11.79, 26.86], [-2.01, 9.24, 26.29], [-5.08, 8.64, 26.32], [-4.71, 13.15, 38.95], [-6.95, 14.15, 38.96], [1.82, 5.36, 38.99], [0.3, 1.05, 38.99], [-5.02, 16.03, 37.7], [-6.64, 11.28, 37.7], [-5.83, 13.66, 36.68], [0.65, 1.86, 36.48], [1.47, 4.55, 36.48], [-8.13, 10.8, 35.54], [-5.83, 9.85, 35.56], [-5.39, 15.04, 34.48], [-6.26, 12.27, 34.48], [1.06, 3.2, 34.3], [0.24, 0.82, 33.41], [1.89, 5.59, 33.41], [-6.99, 14.11, 31.94], [-4.67, 13.2, 31.94], [-5.03, 15.83, 31.94], [-6.63, 11.47, 31.94], [1.88, 5.6, 30.49], [0.24, 0.82, 30.49], [1.06, 3.21, 29.63], [-6.24, 12.3, 29.38], [-5.42, 15.02, 29.37], [-5.82, 9.88, 28.44], [-8.12, 10.81, 28.41], [1.47, 4.59, 27.44], [0.69, 1.8, 27.47], [-5.81, 13.61, 27.02], [-6.59, 11.2, 26.33], [-5.01, 16.06, 26.27]], "relaxed_positions_A": [[-3.52, 10.94, 7.08], [-1.29, 6.71, 7.49], [-3.52, 8.0, 8.02], [-3.81, 9.69, 8.2], [-1.01, 9.71, 8.54], [-3.31, 10.13, 9.9], [-1.53, 10.26, 10.17], [-1.24, 6.27, 10.25], [-3.6, 7.5, 10.97], [-1.19, 9.2, 11.47], [-3.42, 6.34, 13.35], [-1.04, 10.37, 13.82], [-3.4, 9.15, 14.48], [-3.11, 7.45, 14.63], [-1.32, 7.35, 14.94], [-3.62, 6.9, 16.27], [-0.81, 6.8, 16.59], [-1.1, 10.8, 16.73], [-3.34, 9.58, 17.39], [-1.13, 7.91, 17.87], [-3.54, 10.66, 19.74], [-1.29, 6.76, 20.17], [-3.63, 7.92, 20.87], [-3.9, 9.62, 21.06], [-0.9, 9.48, 21.41], [-3.31, 10.13, 22.66], [-1.55, 10.15, 22.97], [-1.11, 5.84, 24.16], [-3.52, 7.09, 23.65], [-1.39, 8.95, 24.21], [-8.11, 10.94, 7.08], [-1.29, 12.41, 7.49], [-3.52, 13.7, 8.02], [-3.81, 15.39, 8.2], [-5.61, 9.71, 8.54], [-7.91, 10.13, 9.9], [-6.13, 10.26, 10.17], [-1.24, 11.97, 10.25], [-3.6, 13.2, 10.97], [-5.78, 9.2, 11.47], [-3.42, 12.04, 13.35], [-5.63, 10.37, 13.82], [-3.4, 14.85, 14.48], [-3.11, 13.15, 14.63], [-5.92, 7.35, 14.94], [-3.62, 12.6, 16.27], [-5.4, 6.8, 16.59], [-5.69, 10.8, 16.73], [-3.34, 15.28, 17.39], [-5.72, 7.91, 17.87], [-8.04, 10.72, 19.85], [-1.28, 12.24, 20.16], [-3.41, 13.55, 20.49], [-3.69, 15.16, 21.01], [-5.61, 10.01, 21.51], [-7.83, 9.71, 22.73], [-6.14, 10.0, 23.23], [-1.22, 11.83, 22.94], [-3.58, 12.91, 24.17], [-5.54, 8.68, 24.18], [1.08, 5.24, 7.08], [-5.88, 12.41, 7.49], [1.07, 2.3, 8.02], [0.78, 3.98, 8.2], [-5.61, 15.41, 8.54], [1.28, 4.43, 9.9], [3.06, 4.56, 10.17], [-5.83, 11.97, 10.25], [1.0, 1.8, 10.97], [-5.78, 14.9, 11.47], [-8.02, 12.04, 13.35], [3.55, 4.67, 13.82], [1.2, 3.45, 14.48], [-7.7, 13.15, 14.63], [-5.92, 13.05, 14.94], [-8.21, 12.6, 16.27], [-5.4, 12.5, 16.59], [3.49, 5.1, 16.73], [1.26, 3.88, 17.39], [-5.72, 13.61, 17.87], [1.02, 5.05, 19.84], [-5.89, 12.48, 20.2], [1.0, 2.28, 20.87], [0.77, 3.96, 21.16], [-5.47, 15.11, 21.39], [1.51, 4.4, 22.75], [3.31, 4.54, 22.95], [-6.14, 11.51, 24.1], [0.98, 1.86, 23.88], [-5.43, 15.08, 24.37], [-3.52, 5.24, 7.08], [3.3, 6.71, 7.49], [1.07, 8.0, 8.02], [0.78, 9.69, 8.2], [-1.01, 4.01, 8.54], [-3.31, 4.43, 9.9], [-1.53, 4.56, 10.17], [3.35, 6.27, 10.25], [1.0, 7.5, 10.97], [-1.19, 3.5, 11.47], [1.17, 6.34, 13.35], [-1.04, 4.67, 13.82], [1.2, 9.15, 14.48], [1.49, 7.45, 14.63], [-1.32, 1.65, 14.94], [0.98, 6.9, 16.27], [-0.81, 1.1, 16.59], [-1.1, 5.1, 16.73], [1.26, 9.58, 17.39], [-1.13, 2.21, 17.87], [-3.42, 5.05, 19.85], [3.43, 6.55, 20.11], [1.26, 7.95, 20.78], [0.9, 9.6, 21.11], [-0.91, 4.31, 21.75], [-3.27, 4.42, 22.8], [-1.56, 4.31, 23.45], [3.62, 6.21, 22.71], [1.04, 7.14, 23.37], [-1.48, 2.79, 24.26], [-0.12, 3.63, 38.96], [-2.36, 4.63, 38.96], [-2.78, 7.24, 39.0], [0.29, 8.63, 39.0], [-0.43, 6.51, 37.71], [2.54, 7.46, 37.7], [-1.24, 4.14, 36.69], [0.64, 9.43, 36.48], [-3.13, 6.43, 36.48], [1.06, 6.98, 35.55], [3.35, 6.03, 35.56], [-0.81, 5.52, 34.49], [-1.67, 2.75, 34.49], [-3.54, 5.08, 34.31], [0.23, 8.4, 33.42], [-2.71, 7.47, 33.42], [-2.4, 4.59, 31.95], [-0.08, 3.68, 31.95], [-0.44, 6.31, 31.95], [2.55, 7.65, 31.95], [-2.71, 7.48, 30.49], [0.24, 8.39, 30.47], [-3.52, 5.08, 29.6], [-1.66, 2.76, 29.36], [-0.81, 5.5, 29.37], [3.36, 6.03, 28.37], [1.05, 6.98, 28.37], [-3.22, 6.51, 27.43], [0.64, 9.37, 27.43], [-1.25, 4.14, 27.12], [2.61, 7.42, 26.32], [-0.5, 6.51, 26.3], [-0.12, 11.23, 38.96], [-2.36, 12.23, 38.96], [-7.37, 9.14, 39.0], [-4.3, 10.53, 39.0], [-5.02, 8.41, 37.71], [-2.05, 9.36, 37.7], [-1.24, 11.74, 36.69], [-3.95, 11.33, 36.48], [-3.13, 14.03, 36.48], [-3.54, 8.88, 35.55], [-1.24, 7.93, 35.56], [-5.4, 7.42, 34.49], [-1.67, 10.35, 34.49], [-3.54, 12.68, 34.31], [-4.36, 10.3, 33.42], [-7.31, 9.37, 33.42], [-2.4, 12.19, 31.95], [-0.08, 11.28, 31.95], [-5.03, 8.21, 31.95], [-2.04, 9.55, 31.95], [-7.33, 9.37, 30.49], [-4.34, 10.28, 30.5], [-3.54, 12.67, 29.62], [-1.62, 10.37, 29.31], [-5.42, 7.4, 29.32], [-1.25, 7.91, 28.38], [-3.53, 8.89, 28.38], [-3.12, 14.09, 27.47], [-3.9, 11.28, 27.45], [-1.27, 11.78, 26.9], [-1.97, 9.18, 26.24], [-5.1, 8.66, 26.27], [-4.71, 13.13, 38.96], [-6.96, 14.13, 38.96], [1.81, 5.34, 39.0], [0.29, 1.03, 39.0], [-5.02, 16.01, 37.71], [-6.65, 11.26, 37.7], [-5.84, 13.64, 36.69], [0.64, 1.83, 36.48], [1.47, 4.53, 36.48], [-8.13, 10.78, 35.55], [-5.84, 9.83, 35.56], [-5.4, 15.02, 34.49], [-6.27, 12.25, 34.49], [1.06, 3.18, 34.31], [0.23, 0.8, 33.42], [1.88, 5.57, 33.42], [-6.99, 14.09, 31.95], [-4.67, 13.18, 31.95], [-5.03, 15.81, 31.95], [-6.63, 11.45, 31.95], [1.88, 5.58, 30.48], [0.23, 0.79, 30.49], [1.04, 3.2, 29.61], [-6.25, 12.26, 29.36], [-5.44, 14.99, 29.33], [-5.83, 9.86, 28.43], [-8.14, 10.78, 28.39], [1.47, 4.59, 27.4], [0.71, 1.76, 27.45], [-5.79, 13.54, 27.05], [-6.62, 11.13, 26.29], [-5.04, 16.06, 26.23]], "largest_force_eV_per_A": 0.052}, "notes_on_the_results": {"warnings": ["The Fermi level has reached r²SCAN's own conduction band, whose carriers hold it back, so the barriers are less sure. The edges are read just behind the relaxed atoms."]}, "run_times": ["structure search with the learned potential PET-MAD and D3 (216 atoms): 614 s on 16 vCPUs (AMD EPYC).", "r²SCAN+rVV10 potentials and edges of a bulk crystal in our DFT code (20 atoms): 19 s on 16 vCPUs (AMD EPYC).", "HSE06 band edges of a bulk crystal in our DFT code (20 atoms): 12 s on 60 vCPUs (AMD EPYC).", "r²SCAN+rVV10 relaxation of a slab in our DFT code, 7 runs (96 to 216 atoms): 111 to 866 s each on 16 vCPUs (AMD EPYC, Intel Xeon).", "r²SCAN+rVV10 single point of a slab in our DFT code, 3 runs (216 atoms): 255 to 559 s each on 60 vCPUs (AMD EPYC, Intel Xeon).", "r²SCAN+rVV10 single point of a slab in our DFT code, 4 runs (96 to 120 atoms): 107 to 289 s each on 16 vCPUs (AMD EPYC, Intel Xeon)."]}